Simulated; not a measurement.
{"series": "The size of Ga on a site of As in crystals with a gap, at the charge -1", "what_changes": "the host", "about": "These values are gathered from the members' own records, and the series may have further members that aren't given here. A pair of members is compared in the methods that have both. The methods disagree on it if two put it in opposite orders, each by more than any stated margin, and it's otherwise too close to tell if one is within that margin. Signs are counted likewise. A percentage is null where the mean size is within the margin. Agreement between methods doesn't show that they're right.", "quantities": [{"quantity": "the relaxation volume with the Fermi level tied to the valence band's edge, in Å³", "methods_and_checks": ["Plane-wave PAW DFT, from supercells' stresses, with each method on its own lattice. Against measurements, and as a share of their mean size, HSE06 missed the volumes of 12 dopants in Si, Ge, GaAs and diamond by 20% on average, the pressure shifts of 16 levels in Si, Ge, GaAs and InP by 19%, and the traceless dipoles of 6 defects in Si and diamond by 26%, with every clear sign right. Most of those levels' shifts are largely the band's own. No other host was checked, and so no oxide or nitride."], "members": [{"member": "In0.5Ga0.5As ordered in (001) planes", "HSE06": 4.1, "DD-r²SCAN": 3.2, "r²SCAN": 2.9}, {"member": "zinc-blende GaAs", "HSE06": 5.6, "DD-r²SCAN": 4.7, "r²SCAN": 4.4}], "agreement": {"margin": 0.7, "all methods": {"on_each_member's_sign": {"agree": 2, "disagree": 0}, "on_each_pair's_order": {"agree": 1, "disagree": 0}}, "DD-r²SCAN against HSE06": {"on_each_member's_sign": {"agree": 2, "disagree": 0}, "on_each_pair's_order": {"agree": 1, "disagree": 0}, "mean_difference": -0.9, "mean_absolute_difference_as_percent_of_the_mean_size": 18.6, "mean_absolute_difference_in_changes_between_members_as_percent_of_their_mean_size": 0.0}, "r²SCAN against HSE06": {"on_each_member's_sign": {"agree": 2, "disagree": 0}, "on_each_pair's_order": {"agree": 1, "disagree": 0}, "mean_difference": -1.2, "mean_absolute_difference_as_percent_of_the_mean_size": 24.7, "mean_absolute_difference_in_changes_between_members_as_percent_of_their_mean_size": 0.0}}}]}